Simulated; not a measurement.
{"material": "Fd-3m Lu₂Ti₂O₇(100) on I4/mcm Ba₃SiO₅(001)", "family": "junctions of semiconductors and insulators", "design": {"substrate": "Ba3SiO5", "film": "Lu2Ti2O7", "fit": 1}, "method": "One abrupt interface between two stoichiometric slabs in vacuum, at 0 K, with the film strained to the substrate. Indices are on the axes of each space group's standard setting. Each crystal was relaxed beforehand in r²SCAN+rVV10 in VASP. The learned potential PET-MAD ranked its faces and endings, and with D3 chose the arrangement, and but for magnetic metals and some other magnets set the film's thinning and inner displacements and each slab's far face, which DFT holds as they are. r²SCAN+rVV10 in our DFT code (PAW, 480 eV, dipole correction) relaxed up to 6 Å on each side of the interface, and the same atoms of each slab alone, for up to three pairs of endings. The values are those of the pair with the highest work of separation less the cost of its two cuts, which is the potential's less what the bare slabs gain in DFT. Band edges are those of the unstrained bulk crystals in HSE06, plus any spin–orbit shift from r²SCAN in VASP, lined up by the atoms' potentials in each slab's middle, and followed to the interface along any field there.", "check_against_measurements": {"summary": "The valence offsets were compared with published measurements on 103 pairs, whatever face was measured, and the conduction offsets on 40, many of them derived from measured gaps. They were 0.91 and 0.93 eV off (root mean square). Half of the valence offsets were within 0.38 eV, but 19 missed by over 1 eV, and the worst by 3.9 eV. Sorted afterwards, those with a face that is said to be made neutral by a partly filled plane, or with a warning of a field, did no better than predicting no change, and those with a gap of over 6 eV were about 1.2 eV off. The work and the dipole are unchecked. About a fifth of the library was added after this comparison: most of its magnets, ordered alloys and semimetals, every crystal of over 24 atoms, and those with Pr, Nd or a noble gas.", "properties": {"valence offset": {"bar": "missed, with a mean error in a change of 0.92 eV, against a bar of 0.35 and 1.76 for predicting no change", "least_change_taken_as_resolved": "0.95 eV"}, "conduction offset": {"bar": "missed, with a mean error in a change of 0.70 eV, against a bar of 0.35 and 1.42 for predicting no change", "least_change_taken_as_resolved": "0.95 eV"}}}, "known_limit": "Where our DFT code holds a lanthanide's 4f shell in the core, it uses pslibrary's PAW files with an added f projector. That projector was set by agreement with VASP, so a repeat in VASP isn't wholly independent. Our DFT code often warns that a k-mesh, which is shifted off Γ, lacks the crystal's symmetry. For 107 bulk crystals with that warning, the HSE06 gaps were within 0.1 eV of VASP's. Its effect on the slabs is untested.", "warnings": ["The 4f electrons of Lu are held in the core, as for a trivalent atom, by pslibrary's PAW files with an added f projector that was set by agreement with VASP.", "Nothing tests how far the two crystals would react in time, or whether this interface could be grown. Other faces, endings or oxygen contents can give very different values."], "caution": "Some of these results are doubtful; see the notes after them.", "substrate": {"formula": "Ba3SiO5", "space_group": "I4/mcm", "lattice_lengths_A": [7.252, 7.252, 11.241], "face": "(001)", "cells_in_the_ending": 1, "outer_planes_before_relaxing": "Ba₂O, O₄ at 1.8 Å, Ba₂Si₂ at 2.8 Å (the cut goes through a plane of Ba₄O₂, and leaves it partly filled, with Ba₂O)", "on_the_relaxed_bare_face": "each element's outermost atom lies at a depth of 0.0 Å for O, 0.1 Å for Ba and 2.6 Å for Si", "hse06_gap_eV": 4.94, "r2scan_rvv10_gap_without_spin_orbit_coupling_eV": 3.93, "spin_orbit_coupling_included": true, "bare_ionisation_energy_eV": 2.91, "bare_electron_affinity_eV": -2.03}, "film": {"formula": "Lu2Ti2O7", "space_group": "Fd-3m", "lattice_lengths_A": [9.937, 9.937, 9.937], "face": "(100)", "cells_in_the_ending": 1, "outer_planes_before_relaxing": "O, LuTi at 1.2 Å, O at 2.1 Å, O₄ at 2.5 Å (the cut goes through a plane of O₅, and leaves it partly filled, with O)", "on_the_relaxed_bare_face": "each element's outermost atom lies at a depth of 0.0 Å for O, 1.2 Å for Ti and 1.3 Å for Lu", "note": "The lattice lengths are the unstrained crystal's, and the bare levels the strained film's.", "hse06_gap_eV": 4.27, "r2scan_rvv10_gap_without_spin_orbit_coupling_eV": 3.05, "spin_orbit_coupling_included": true, "bare_ionisation_energy_eV": 7.28, "bare_electron_affinity_eV": 3.0}, "fit": "1 cell of Lu₂Ti₂O₇(100) on 1 of Ba₃SiO₅(001), with [01-1] along [100], in 52.6 Å² and 160 atoms; the film is strained by +3.2% and +3.2% in the plane and −1.8% along its normal", "values": {"valence_offset_eV": -1.1, "conduction_offset_eV": -1.77, "work_of_separation_J_per_m2": 1.76, "shortest_distance_across_A": 1.83, "interface_dipole_eV": 3.26, "alignment": "staggered (type II), with the lower conduction edge in Lu₂Ti₂O₇ and the higher valence edge in Ba₃SiO₅"}, "standard_errors": {}, "definitions": {"valence_offset_eV": "The film's valence edge less the substrate's.", "conduction_offset_eV": "The film's conduction edge less the substrate's.", "work_of_separation_J_per_m2": "The energy to part the interface into two relaxed slabs, with the film still strained.", "shortest_distance_across_A": "The shortest distance between an atom of the substrate and one of the film.", "interface_dipole_eV": "How far joining raises the film's levels against the substrate's, from where a common vacuum level puts them."}, "search": ["the learned potential PET-MAD, with D3's dispersion, relaxed 64 placings of 2 pairs of endings, and has a work of separation of 1.78 J/m² for this one", "Ba₃SiO₅ ends, before relaxing and in one cell of its face, in Ba₂O, O₄ at 1.8 Å, Ba₂Si₂ at 2.8 Å (the cut goes through a plane of Ba₄O₂, and leaves it partly filled, with Ba₂O)", "Lu₂Ti₂O₇ ends, before relaxing and in one cell of its face, in O, LuTi at 1.2 Å, O at 2.1 Å, O₄ at 2.5 Å (the cut goes through a plane of O₅, and leaves it partly filled, with O)"], "other_endings": ["in the same DFT with Lu₂Ti₂O₇ ending in O₂, LuTi at 1.2 Å, O at 2.1 Å, O₃ at 2.5 Å (the cut goes through a plane of O₅, and leaves it partly filled, with O₂), which ranks 0.70 J/m² behind: valence offset −3.02 eV, conduction offset −3.69 eV, dipole +3.08 eV and work of separation 1.18 J/m², with a bare ionisation energy of 9.01 eV for Lu₂Ti₂O₇ and Lu–O nearest across (its joined cell's furthest atom, of O, moved 1.15 Å; less sure, for charge in r²SCAN's own bands, states deep in a bare slab's gap and a rearranged bare slab)"], "bonding": "shortest distance across 1.83 Å (Ti–O, the film's atom first); contacts within 1.17 times their covalent radii and 0.7 Å of both atoms' shortest: Ti–O 1.9 per nm² at 1.83 Å, Lu–O 5.7 per nm² at 2.13–2.53 Å, O–Ba 13.3 per nm² at 2.42–3.26 Å", "structure": {"cell_A": [[7.252, 0.0, 0.0], [0.0, 7.252, 0.0], [0.0, 0.0, 57.6]], "symbols": "Ba Ba O O O O O Ba Ba Si Si O O O O Ba Ba Ba Ba O O O O O O Ba Ba Si Si O O O O Ba Ba Ba Ba O O O O O O Ba Ba Si Si O O O O Ba Ba Ba Ba O O O O O O Ba Ba Si Si O O O O Ba Ba O O Lu Ti O O O O O O Lu Lu Ti Ti O O O O O O O Lu Lu Ti Ti O O O O O O O Lu Lu Ti Ti O O O O O O O Lu Lu Ti Ti O O O O O O O Lu Lu Ti Ti O O O O O O O Lu Lu Ti Ti O O O O O O O Lu Lu Ti Ti O O O O O O Lu Ti O", "substrate_atoms": 72, "positions_from_the_learned_potential_A": [[6.09, 1.93, 7.18], [1.16, 5.32, 7.17], [7.24, 7.24, 7.11], [4.51, 1.06, 8.88], [6.27, 4.45, 8.77], [2.74, 6.19, 8.87], [0.99, 2.77, 8.79], [0.0, 0.0, 9.9], [3.63, 3.63, 9.84], [0.0, 3.62, 9.77], [3.63, 7.25, 9.75], [6.38, 2.66, 10.78], [4.6, 6.38, 10.78], [0.88, 4.6, 10.77], [2.65, 0.86, 10.78], [2.31, 5.93, 12.59], [4.94, 1.32, 12.59], [1.32, 2.31, 12.59], [5.93, 4.94, 12.59], [3.63, 3.63, 12.59], [0.0, 0.0, 12.59], [0.93, 4.55, 14.41], [2.7, 0.93, 14.41], [6.32, 2.7, 14.41], [4.55, 6.32, 14.41], [3.63, 3.63, 15.4], [0.0, 0.0, 15.4], [3.63, 0.0, 15.4], [0.0, 3.63, 15.4], [2.7, 6.32, 16.38], [0.93, 2.7, 16.38], [4.55, 0.93, 16.38], [6.32, 4.55, 16.38], [5.93, 2.31, 18.21], [1.32, 4.94, 18.21], [4.94, 5.93, 18.21], [2.31, 1.32, 18.21], [0.0, 0.0, 18.21], [3.63, 3.63, 18.21], [4.55, 0.93, 20.03], [6.32, 4.55, 20.03], [2.7, 6.32, 20.03], [0.93, 2.7, 20.03], [0.0, 0.0, 21.02], [3.63, 3.63, 21.02], [0.0, 3.63, 21.02], [3.63, 0.0, 21.02], [6.32, 2.7, 22.0], [4.55, 6.32, 22.0], [0.93, 4.55, 22.0], [2.7, 0.93, 22.0], [2.33, 5.86, 23.82], [4.93, 1.39, 23.87], [1.33, 2.33, 23.76], [5.89, 4.91, 23.91], [3.61, 3.63, 23.69], [0.01, 7.25, 23.88], [0.97, 4.2, 25.64], [2.68, 0.87, 25.45], [5.92, 3.14, 25.95], [4.76, 6.51, 25.76], [3.38, 3.48, 26.88], [0.16, 7.2, 26.42], [3.55, 0.03, 26.56], [7.21, 3.62, 26.83], [2.59, 6.22, 27.33], [0.54, 2.35, 27.72], [4.11, 1.01, 27.71], [7.13, 4.88, 27.94], [5.17, 6.27, 29.03], [2.06, 0.58, 29.49], [2.42, 3.27, 29.48], [3.32, 0.03, 50.49], [1.57, 0.25, 49.19], [4.65, 7.21, 49.29], [5.13, 5.59, 48.67], [1.23, 5.69, 48.28], [6.24, 0.97, 48.87], [3.55, 3.12, 48.34], [3.4, 0.19, 47.99], [1.2, 1.76, 47.75], [3.2, 5.05, 47.51], [6.73, 5.42, 47.03], [6.65, 1.7, 47.15], [3.09, 2.01, 47.04], [4.84, 1.85, 46.2], [4.73, 5.42, 45.92], [6.98, 3.37, 46.25], [2.54, 0.56, 45.7], [2.63, 3.47, 45.92], [6.85, 0.21, 46.12], [0.94, 5.45, 45.26], [4.52, 3.72, 44.58], [4.54, 0.02, 44.74], [1.1, 0.08, 44.66], [0.98, 3.7, 44.69], [0.96, 1.82, 43.86], [4.59, 1.82, 43.45], [2.45, 3.94, 43.44], [6.74, 6.96, 43.43], [6.7, 3.96, 43.47], [2.47, 6.93, 43.47], [4.6, 5.45, 43.04], [6.4, 1.82, 42.23], [2.78, 1.82, 42.23], [2.78, 5.45, 42.23], [6.41, 5.45, 42.23], [0.97, 5.45, 41.42], [0.97, 1.82, 41.01], [3.12, 6.96, 41.03], [6.08, 3.94, 41.03], [6.1, 6.93, 41.0], [3.08, 3.96, 41.0], [4.59, 1.82, 40.61], [0.97, 0.01, 39.8], [0.97, 3.63, 39.79], [4.6, 3.63, 39.79], [4.59, 0.01, 39.79], [4.59, 5.45, 38.98], [0.97, 5.45, 38.58], [6.08, 0.31, 38.56], [3.12, 3.33, 38.56], [3.08, 0.34, 38.59], [6.1, 3.3, 38.59], [0.97, 1.82, 38.17], [2.78, 5.45, 37.36], [6.41, 5.45, 37.36], [6.41, 1.82, 37.36], [2.78, 1.82, 37.35], [4.6, 1.82, 36.54], [4.59, 5.45, 36.14], [6.74, 3.33, 36.15], [2.45, 0.31, 36.15], [2.47, 3.3, 36.12], [6.71, 0.34, 36.12], [0.97, 5.45, 35.73], [4.65, 3.65, 34.87], [4.71, 0.05, 34.99], [0.88, 7.24, 34.9], [0.88, 3.66, 34.95], [0.94, 1.82, 34.34], [4.49, 1.8, 33.73], [2.42, 3.87, 33.47], [6.64, 6.98, 33.68], [6.74, 4.13, 33.79], [2.21, 6.97, 33.33], [4.49, 5.49, 33.4], [6.06, 1.48, 32.19], [2.43, 1.82, 32.73], [2.52, 5.38, 32.39], [6.11, 5.41, 32.45], [0.92, 5.17, 31.48], [0.73, 1.93, 31.28], [5.78, 3.8, 31.4], [6.03, 6.82, 31.23], [3.53, 5.29, 30.86], [3.98, 1.7, 31.08], [0.34, 3.67, 29.9], [4.06, 3.44, 30.3], [5.07, 3.6, 28.9]], "relaxed_positions_A": [[6.09, 1.93, 7.18], [1.16, 5.32, 7.17], [7.24, 7.24, 7.11], [4.51, 1.06, 8.88], [6.27, 4.45, 8.77], [2.74, 6.19, 8.87], [0.99, 2.77, 8.79], [0.0, 0.0, 9.9], [3.63, 3.63, 9.84], [0.0, 3.62, 9.77], [3.63, 7.25, 9.75], [6.38, 2.66, 10.78], [4.6, 6.38, 10.78], [0.88, 4.6, 10.77], [2.65, 0.86, 10.78], [2.31, 5.93, 12.59], [4.94, 1.32, 12.59], [1.32, 2.31, 12.59], [5.93, 4.94, 12.59], [3.63, 3.63, 12.59], [0.0, 0.0, 12.59], [0.93, 4.55, 14.41], [2.7, 0.93, 14.41], [6.32, 2.7, 14.41], [4.55, 6.32, 14.41], [3.63, 3.63, 15.4], [0.0, 0.0, 15.4], [3.63, 0.0, 15.4], [0.0, 3.63, 15.4], [2.7, 6.32, 16.38], [0.93, 2.7, 16.38], [4.55, 0.93, 16.38], [6.32, 4.55, 16.38], [5.93, 2.31, 18.21], [1.32, 4.94, 18.21], [4.94, 5.93, 18.21], [2.31, 1.32, 18.21], [0.0, 0.0, 18.21], [3.63, 3.63, 18.21], [4.55, 0.93, 20.03], [6.32, 4.55, 20.03], [2.7, 6.32, 20.03], [0.93, 2.7, 20.03], [0.0, 0.0, 21.02], [3.63, 3.63, 21.02], [0.0, 3.63, 21.02], [3.63, 0.0, 21.02], [6.32, 2.7, 22.0], [4.55, 6.32, 22.0], [0.93, 4.55, 22.0], [2.7, 0.93, 22.0], [2.34, 5.85, 23.83], [4.92, 1.38, 23.86], [1.33, 2.33, 23.76], [5.9, 4.9, 23.91], [3.61, 3.63, 23.7], [0.01, 7.25, 23.9], [0.97, 4.2, 25.66], [2.68, 0.89, 25.47], [5.93, 3.11, 25.96], [4.74, 6.5, 25.76], [3.38, 3.47, 26.87], [0.15, 7.21, 26.41], [3.54, 0.02, 26.56], [7.21, 3.61, 26.85], [2.57, 6.21, 27.32], [0.54, 2.34, 27.76], [4.12, 0.99, 27.73], [7.14, 4.86, 27.97], [5.19, 6.25, 29.01], [2.05, 0.58, 29.47], [2.41, 3.29, 29.49], [3.32, 0.04, 50.44], [1.56, 0.26, 49.14], [4.64, 7.22, 49.24], [5.12, 5.6, 48.61], [1.22, 5.7, 48.23], [6.23, 0.98, 48.82], [3.54, 3.13, 48.29], [3.39, 0.2, 47.94], [1.19, 1.77, 47.69], [3.19, 5.06, 47.46], [6.73, 5.43, 46.97], [6.64, 1.71, 47.1], [3.08, 2.02, 46.99], [4.83, 1.86, 46.15], [4.72, 5.43, 45.87], [6.97, 3.38, 46.2], [2.53, 0.57, 45.64], [2.62, 3.48, 45.87], [6.84, 0.22, 46.07], [0.93, 5.46, 45.21], [4.51, 3.73, 44.53], [4.53, 0.03, 44.69], [1.09, 0.09, 44.61], [0.97, 3.71, 44.63], [0.96, 1.83, 43.81], [4.58, 1.83, 43.4], [2.44, 3.95, 43.39], [6.73, 6.97, 43.38], [6.69, 3.97, 43.42], [2.46, 6.94, 43.41], [4.59, 5.46, 42.99], [6.39, 1.83, 42.18], [2.77, 1.83, 42.18], [2.77, 5.46, 42.18], [6.4, 5.46, 42.18], [0.96, 5.46, 41.37], [0.96, 1.83, 40.96], [3.11, 6.97, 40.98], [6.07, 3.95, 40.98], [6.09, 6.94, 40.95], [3.07, 3.97, 40.94], [4.58, 1.83, 40.55], [0.96, 0.02, 39.75], [0.97, 3.64, 39.74], [4.59, 3.64, 39.74], [4.58, 0.02, 39.74], [4.58, 5.46, 38.93], [0.96, 5.46, 38.52], [6.07, 0.32, 38.51], [3.11, 3.34, 38.5], [3.07, 0.35, 38.54], [6.09, 3.31, 38.54], [0.96, 1.83, 38.11], [2.77, 5.46, 37.3], [6.4, 5.46, 37.3], [6.4, 1.83, 37.3], [2.77, 1.83, 37.3], [4.59, 1.83, 36.49], [4.58, 5.46, 36.08], [6.73, 3.34, 36.1], [2.44, 0.32, 36.1], [2.46, 3.31, 36.07], [6.7, 0.35, 36.07], [0.96, 5.46, 35.68], [4.66, 3.67, 34.82], [4.74, 0.06, 34.94], [0.89, 7.25, 34.85], [0.87, 3.66, 34.89], [0.94, 1.83, 34.3], [4.49, 1.81, 33.72], [2.42, 3.86, 33.43], [6.61, 7.01, 33.65], [6.72, 4.14, 33.76], [2.2, 6.99, 33.29], [4.49, 5.49, 33.39], [6.05, 1.5, 32.16], [2.43, 1.82, 32.7], [2.51, 5.39, 32.36], [6.09, 5.43, 32.41], [0.92, 5.19, 31.44], [0.73, 1.94, 31.28], [5.81, 3.8, 31.36], [6.0, 6.85, 31.21], [3.55, 5.29, 30.86], [3.98, 1.72, 31.1], [0.35, 3.66, 29.91], [4.06, 3.44, 30.28], [5.07, 3.58, 28.89]], "largest_force_eV_per_A": 0.016}, "notes_on_the_results": {"warnings": ["Alone, the slab of Ba₃SiO₅ has states deep in its gap, as a face that isn't fully reconstructed does. Its bare levels, the dipole and the work may therefore be far from a real surface's, and so may the line-up where the crystals hardly bond.", "In the slab of Lu₂Ti₂O₇, the elements' potentials have shifted from the bulk's by amounts that differ by 0.40 eV, and their mean places its edges.", "Lu₂Ti₂O₇'s bare levels, and so the dipole, are those of its partly filled plane, and may be far from a real surface's. So may the line-up, where the crystals hardly bond.", "The joined cell has rearranged, moving an atom of O in Ba₃SiO₅ by 1.3 Å and an atom of O in Lu₂Ti₂O₇ by 1.4 Å, and another search could end elsewhere."]}, "run_times": ["structure search with the learned potential PET-MAD and D3 (160 atoms): 1,164 s on 16 vCPUs (AMD EPYC).", "r²SCAN+rVV10 potentials and edges of a bulk crystal in our DFT code (18 atoms): 9 s on 16 vCPUs (AMD EPYC).", "HSE06 band edges of a bulk crystal in our DFT code (18 atoms): 22 s on 16 vCPUs (Intel Xeon).", "r²SCAN+rVV10 potentials and edges of a bulk crystal in our DFT code (22 atoms): 30 s on 16 vCPUs (AMD EPYC).", "HSE06 band edges of a bulk crystal in our DFT code (22 atoms): 35 s on 60 vCPUs (AMD EPYC).", "r²SCAN+rVV10 relaxation of a slab in our DFT code, 4 runs (88 to 160 atoms): 253 to 3,597 s each on 16 vCPUs (Intel Xeon).", "r²SCAN+rVV10 single point of a slab in our DFT code, 4 runs (88 to 160 atoms): 250 to 6,382 s each on 16 vCPUs (Intel Xeon).", "r²SCAN+rVV10 relaxation of a slab in our DFT code (72 atoms): 76 s on 16 vCPUs (Intel Xeon).", "r²SCAN+rVV10 single point of a slab in our DFT code (72 atoms): 81 s on 16 vCPUs (Intel Xeon)."]}